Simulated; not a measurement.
{"formula": "MoO3", "space_group": "P-1", "property": "elastic stiffness", "method": {"name": "r²SCAN, from the stresses under strains of about 1% with the atoms relaxed, at 0 K", "program": "dft", "known_error": "In our tests of r²SCAN on semiconductors and insulators without moments, the bulk modulus was typically 6% from the measured one (167 crystals), and the shear modulus 4%, mostly too high (57)."}, "notes": ["The constants are the independent ones, in Voigt's notation, with x along a and y in the plane of a and b.", "The first three moduli are a polycrystal's, as Hill's means of Reuss's and Voigt's bounds, and they give the sound speeds and the Debye temperature. The hydrostatic bulk modulus is a single crystal's, in the limit of zero pressure. The minimum conductivity is Cahill's estimate of what vibrations alone would carry in the same solid fully disordered, at high temperature, and isn't the crystal's.", "An elastically stable crystal can still have unstable vibrations.", "The remaining notes are on the crystal's structure and ground state.", "The gap in r²SCAN is typically 20 to 30% too narrow, by our tests."], "caution": "Some of these results are doubtful; see the notes after them.", "values": {"bulk_modulus_GPa": 35.4, "shear_modulus_GPa": 33.9, "young_modulus_GPa": 77.1, "poisson_ratio": 0.14, "elastically_stable": true, "elastic_constants_GPa": {"C11": 98.5, "C12": 36.8, "C13": 23.9, "C22": 62.0, "C23": 17.4, "C33": 67.5, "C44": 39.2, "C55": 46.7, "C66": 50.8, "C14": 13.4, "C15": 15.7, "C16": 16.8, "C24": 11.4, "C25": 16.0, "C26": 13.9, "C34": 6.5, "C35": 9.3, "C36": 20.1, "C45": 0.9, "C46": 3.1, "C56": -2.3}, "density_g_per_cm3": 4.47, "hydrostatic_bulk_modulus_GPa": 28.1, "bulk_modulus_bounds_GPa": [28.1, 42.7], "shear_modulus_bounds_GPa": [30.5, 37.3], "universal_anisotropy_index": 1.6, "bulk_over_shear_modulus": 1.04, "young_moduli_along_x_y_z_GPa": [71.2, 42.9, 54.6], "linear_compressibilities_along_x_y_z_per_TPa": [5.56, 15.5, 14.6], "longitudinal_sound_speed_km_per_s": 4.25, "transverse_sound_speed_km_per_s": 2.75, "mean_sound_speed_km_per_s": 3.02, "debye_temperature_K": 379, "minimum_lattice_thermal_conductivity_W_per_m_K": 0.96}, "measured": ["Measured on MoO3 (Pnma): Debye temperature 340 K (calorimetric, specific heat).", "Measured on MoO3 (molybdite, orthorhombic, Pnma): density 4.692 g/cm³ (294 K).", "Measured on MoO3 (orthorhombic, Pnma): density 4.6 g/cm³.", "Measured on MoO3 (Pnma): density 4.69 g/cm³ (298 K)."], "structure": {"cell": {"a": 7.243, "b": 7.555, "c": 7.821, "alpha": 88.72, "beta": 88.91, "gamma": 88.82}, "sites": [["Mo", "2i", 0.2589, 0.0384, 0.288], ["Mo", "2i", 0.2493, 0.5331, 0.7085], ["Mo", "2i", 0.2508, 0.5419, 0.2129], ["Mo", "2i", 0.241, 0.0296, 0.7925], ["O", "2i", 0.0009, 0.9649, 0.7881], ["O", "2i", 0.0023, 0.4635, 0.2842], ["O", "2i", 0.2072, 0.0506, 0.5031], ["O", "2i", 0.2109, 0.5518, 0.9967], ["O", "2i", 0.2141, 0.2599, 0.7871], ["O", "2i", 0.2102, 0.7604, 0.2763], ["O", "2i", 0.2872, 0.2598, 0.224], ["O", "2i", 0.2891, 0.7605, 0.7133], ["O", "2i", 0.2889, 0.4838, 0.4968], ["O", "2i", 0.2917, 0.9825, 0.0032], ["O", "2i", 0.4975, 0.4634, 0.7884], ["O", "2i", 0.4993, 0.9641, 0.2924]], "relaxed_in": "r²SCAN", "starting_structure": "a guess, made by putting other elements into another crystal's structure, and relaxing or resizing it with learned potentials"}, "ground_state": {"method": "r²SCAN", "program": "dft", "energy_above_hull_meV_per_atom": 0, "magnetic_order": "none"}, "notes_on_the_results": {"notes": ["The crystal is so anisotropic that its polycrystal's bulk modulus, and what follows from that, is only a rough guide."]}, "run_times": {"this_property": ["r²SCAN relaxation in a fixed cell for the elastic constants, 13 runs (32 atoms, 48 k-points): from 29 s (5 steps) to 46 s (7 steps) on 16 vCPUs (AMD EPYC), summing to 7.7 min."]}}